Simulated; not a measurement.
{"property": "how strain changes a point defect's energies", "host": "wurtzite GaN", "formula": "GaN", "defect": "Mg on a site of Ga paired with S on a site of N", "symbol": "Mg_Ga–S_N", "method": "Plane-wave PAW DFT, in a supercell of 156 sites with one k-point away from Γ, Gaussian smearing of 0.01 eV and no symmetry, at 0 K and without vibrations, dispersion or spin–orbit coupling. Each charge starts from its own lowest site, structure and spin, which a search of many sites, rebonded shapes and random moves had found in r²SCAN and HSE06, without strain and with an older build. HSE06 relaxed the atoms to 0.005 eV/Å without strain, and to 0.01 at each strain of the series. DD-r²SCAN and r²SCAN each moved the atoms again, without strain. Each method has its own lattice and elastic constants, and its cutoff's middle is 510 eV in HSE06, 570 eV in DD-r²SCAN and 570 eV in r²SCAN. DD-r²SCAN is a dielectric-dependent global hybrid on r²SCAN, whose 18.4% of exact exchange is the inverse of r²SCAN's optical permittivity. G₀W₀ gives only the slope of the host's gap, on r²SCAN's orbitals and lattice and among 6×6×2 k-points, and warned that its gap or screening isn't converged. Each relaxed cell was searched for lower electronic states. A strained one starts from the unstrained structure and magnetic order, so another form may come lower under strain. Dipoles come from the stress less the perfect supercell's, averaged over the defect's own symmetry.", "known_error": "Against measurements, and as a share of their mean size, HSE06 missed the volumes of 12 dopants in Si, Ge, GaAs and diamond by 20% on average, the pressure shifts of 16 levels in Si, Ge, GaAs and InP by 19%, and the traceless dipoles of 6 defects in Si and diamond by 26%, with every clear sign right. Most of those levels' shifts are largely the band's own. No other host was checked, and so no oxide or nitride.", "definitions": "Strain and stress are positive in tension. The conventional cell's a lies along x and its b in the plane of x and y, and tensors are listed as xx, yy, zz, yz, xz and xy. The elastic dipole is minus the formation energy's slope in the strain, with the atoms' chemical potentials fixed. The relaxation volume is that energy's slope in the pressure, where 1 Å³ is 6.24 meV/GPa. It's the crystal's change of volume at a fixed number of sites. An atom's listed neighbours are only its nearest, and may leave out bonds that are over about a tenth longer. Under biaxial strain the crystal is a film on the named plane with a free face, and under uniaxial stress a bar along the named direction with free sides, both by linear elasticity. The values hold only for the printed form and its copies under the host's symmetry. Any form on an unlike site or along an unlike bond (basal instead of along c, or the reverse) wasn't strained, though it can lie close in energy and have slopes of the other sign.", "notes": [], "host_crystal": {"space_group": "P6_3mc", "a_b_c_Å": {"HSE06": [3.185, 3.185, 5.178], "DD-r²SCAN": [3.171, 3.171, 5.157], "r²SCAN": [3.184, 3.184, 5.184]}, "volume_per_atom_Å3": {"HSE06": 11.37, "DD-r²SCAN": 11.23, "r²SCAN": 11.38}, "bulk_modulus_GPa": {"HSE06": 199, "DD-r²SCAN": 209, "r²SCAN": 196}, "elastic_constants_in_HSE06_GPa": {"C11": 368, "C12": 134, "C13": 96, "C33": 402, "C44": 101, "C66": 117}, "band_gap_eV": {"HSE06": 3.22, "DD-r²SCAN": 3.81, "r²SCAN": 2.37}, "gap_under_pressure_meV_per_GPa": {"HSE06": 38.6, "DD-r²SCAN": 37.6, "r²SCAN": 35.7, "G₀W₀": 46.2}}, "states": [{"charge": 0, "net_spin_μB": 0, "structure_in_HSE06": {"point_group_within_0.1_Å": "3m", "in_words": "One Mg has 3 N at 2.00 Å, 1 S at 2.36 Å and 3 Ga at 2.87 Å, and lies 0.47 Å from a site of Ga, which in the perfect crystal has 4 neighbours at a mean 1.95 Å. One S has 3 Ga at 2.24 Å and 1 Mg at 2.36 Å, and lies on a site of N, which in the perfect crystal has 4 neighbours at a mean 1.95 Å.", "nearest_atoms_Å": ["Mg 0.00 0.00 -1.18", "S 0.00 0.00 1.18", "N 1.72 -0.99 -1.42", "N 0.00 1.98 -1.42", "N -1.72 -0.99 -1.42", "Ga 0.00 2.09 1.97", "Ga -1.82 -1.04 1.96", "Ga 1.81 -1.04 1.97", "Ga 1.65 -0.95 -3.33", "Ga 0.01 1.90 -3.33", "Ga -1.64 -0.94 -3.33"]}, "Bader_charges_and_volumes_in_HSE06": "Mg +1.68 e and 4.8 Å³; S -1.15 e and 21.8 Å³; the perfect host's Ga +1.69 e and 9.1 Å³; the perfect host's N -1.69 e and 13.7 Å³", "elastic_dipole_eV": {"HSE06": [19.1, 19.1, 15.0, 0.0, 0.0, 0.0], "DD-r²SCAN": [19.9, 19.9, 15.5, 0.0, 0.0, 0.0], "r²SCAN": [19.0, 19.0, 14.7, 0.0, 0.0, 0.0]}, "relaxation_volume_Å3": {"HSE06": 14.3, "DD-r²SCAN": 14.1, "r²SCAN": 14.3}, "slopes_of_the_formation_energy": {"meV_per_%_of_biaxial_strain": {"(0 0 1)": {"HSE06": -311, "DD-r²SCAN": -323, "r²SCAN": -310}}, "meV_per_%_of_strain_under_uniaxial_stress": {"[1 0 0]": {"HSE06": -106, "DD-r²SCAN": -109, "r²SCAN": -105}}}}], "agreement_of_the_methods": "Each of the defect's volumes and slopes has 3 methods. Of the 3 that aren't close to zero, they agree on every sign, and their range is a median 4% of the largest size.", "series_in_HSE06": {"hydrostatic_pressure": {"volume_change_%": [-1.5, 0.0, 1.5], "pressure_GPa": [3.09, 0.0, -2.88], "band_gap_eV": [3.341, 3.225, 3.11], "charge_0": {"change_in_formation_energy_meV": [269, 0, -264], "mean_distance_from_Mg_to_its_3_nearest_N_Å": [1.986, 1.997, 2.009], "mean_distance_from_S_to_its_3_nearest_Ga_Å": [2.227, 2.236, 2.246]}}, "biaxial_strain_on_(0 0 1)": {"strain_%": [-2.0, -1.0, 0.0, 1.0, 2.0], "stress_GPa": [-9.77, -4.71, 0.0, 4.37, 8.4], "volume_change_per_unit_strain": 1.52, "band_gap_eV": [3.321, 3.282, 3.225, 3.094, 2.944], "charge_0": {"change_in_formation_energy_meV": [620, 310, 0, -311, -621], "mean_distance_from_Mg_to_its_3_nearest_N_Å": [1.962, 1.979, 1.997, 2.016, 2.036], "mean_distance_from_S_to_its_3_nearest_Ga_Å": [2.212, 2.224, 2.236, 2.25, 2.264]}}, "uniaxial_stress_along_[1 0 0]": {"strain_%": [-1.0, 0.0, 1.0], "stress_GPa": [-3.15, 0.0, 3.02], "volume_change_per_unit_strain": 0.52, "band_gap_eV": [3.206, 3.225, 3.166], "charge_0": {"change_in_formation_energy_meV": [104, 0, -108], "mean_distance_from_Mg_to_its_3_nearest_N_Å": [1.991, 1.997, 2.004], "mean_distance_from_S_to_its_3_nearest_Ga_Å": [2.232, 2.236, 2.241]}}}, "run_times": ["HSE06 relaxation and search for lower states of the perfect supercell, in the DFT code (156 atoms): 30 s on one H200.", "HSE06 relaxation and search for lower states, in the DFT code (156 atoms): 36 s on one H100.", "HSE06 relaxations and searches for lower states under strain of the perfect supercell, in the DFT code, 3 runs (156 atoms): 46 to 88 s each on one H200.", "HSE06 relaxations and searches for lower states under strain, in the DFT code (156 atoms): 203 s on one H100.", "DD-r²SCAN relaxation and search for lower states of the perfect supercell, in the DFT code (156 atoms): 40 s on one H200.", "DD-r²SCAN relaxation and search for lower states, in the DFT code (156 atoms): 47 s on one H100.", "r²SCAN relaxation and search for lower states of the perfect supercell, in the DFT code (156 atoms): 181 s on 8 vCPUs (AMD EPYC).", "r²SCAN relaxation and search for lower states, in the DFT code (156 atoms): 185 s on 8 vCPUs (AMD EPYC 9755)."]}